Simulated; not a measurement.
{"formula": "Eu3Si2S8", "space_group": "R-3c", "property": "magnetic ground state among collinear orders", "method": {"name": "r²SCAN", "program": "dft", "known_error": "On compounds whose moments are Eu's in our tests, it told rightly whether a magnet has a net moment or is an antiferromagnet in 40 of 65, gave a net moment to 25 of the 51 antiferromagnets, and gave moments to all 6 that have no magnetic order. Its competing phases and elements may have used any of our builds. Put on one zero, their energies agreed within 0.13 meV per atom in nine of ten, but about one magnetic run in fifty ended in another state."}, "notes": ["The moments are spins alone, and a site's is that within a sphere whose radius is about 0.4 of its atom's shortest bond.", "A label such as S2 counts that element's sites, in the structure's order.", "The polarisation is averaged over about 0.1 eV.", "r²SCAN can make the volume of a compound of divalent Eu 5% too small.", "r²SCAN can choose the wrong magnetic order in a metal."], "caution": "Some of these results are doubtful; see the notes after them.", "structure": {"cell": {"a": 8.967, "c": 26.558}, "sites": [["Eu", "18e", 0.315, 0, 0.25], ["Si", "12c", 0, 0, 0.1584], ["S", "12c", 0, 0, 0.0785], ["S", "36f", 0.0304, 0.2353, 0.6862]], "relaxed_in": "r²SCAN", "starting_structure": "a guess, made by putting other elements into another crystal's structure, and relaxing or resizing it with learned potentials"}, "values": {"magnetic_order": "ferromagnetic", "kind_of_order_is_decided_in_this_method": true, "net_moment_μB_per_formula_unit": 19.0, "magnetisation_T": 0.72, "site_moments_μB": {"Eu": 6.46, "S2": -0.06}, "spin_polarisation_at_fermi_level_percent": 100, "whole_band_gap_of_the_insulating_spin_eV": 3.74, "list_of_orders": [{"order": "parallel spins", "energy_meV_per_magnetic_atom": 0}, {"order": "spins opposed in none of the Eu–Eu pairs at 4.89 Å, 1/3 at 5.26 Å and 1/3 at 5.39 Å", "energy_meV_per_magnetic_atom": 7.1}, {"order": "spins opposed in none of the Eu–Eu pairs at 4.89 Å, half at 5.26 Å and half at 5.39 Å", "energy_meV_per_magnetic_atom": 8.8}, {"order": "spins opposed in 2/3 of the Eu–Eu pairs at 4.89 Å, half at 5.26 Å and 1/6 at 5.39 Å", "energy_meV_per_magnetic_atom": 9.0}]}, "ground_state": {"method": "r²SCAN", "program": "dft", "energy_above_hull_meV_per_atom": 0}, "notes_on_the_results": {"notes": ["By their coarse meshes of k-points, the list's energies can be several meV off.", "The crystal's relaxation began in space group C2/c with 26 atoms in the primitive cell, and ended within 0.03 Å of the higher symmetry of space group R-3c.", "This is the lowest state found from ten collinear starts. The list's distances and energies, per Eu, are from rougher runs with fewer k-points, on the structure relaxed from parallel spins. With the two compared states relaxed and with the full k-points, the best other state of short period (spins opposed in none of the pairs at 4.89 Å, half at 5.26 Å and half at 5.39 Å) lies 8.6 meV per Eu higher. An order that turns over less often, as with two layers up and two down, or unevenly, as with one spin in four, lies closer to parallel spins, at +6.9 meV per Eu with the full k-points, but isn't counted as the best other state. The list leaves out further states, from +10.7 up.", "It is a half-metal, with its gap in the minority spin. r²SCAN puts europium's filled 4f states too high, which often closes a gap, and then makes its magnetic order and spin polarisation unreliable. In that functional the crystal's electrons nearly fill whole bands, so the real one may well be a semiconductor."]}}